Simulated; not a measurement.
{"series": "Ni clusters on bare α-Al₂O₃(0001)", "what_changes": "the number of atoms", "about": "These values are gathered from the members' own records, and the series may have further members that aren't given here. A pair of members is compared in the methods that have both. The methods disagree on it if two put it in opposite orders, each by more than any stated margin, and it's otherwise too close to tell if one is within that margin. Signs are counted likewise. A percentage is null where the mean size is within the margin. Agreement between methods doesn't show that they're right.", "quantities": [{"quantity": "binding of the last atom, against a lone adatom, in eV", "methods_and_checks": ["Slab DFT in our DFT code, on the lowest flat and heaped clusters that a search with learned potentials and DFT found. Each semilocal method relaxed those, and any hybrid's or VASP's values are single points. A positive binding is a gain. One that breaks or much stretches a bond of the slab counts as reacted, and is used only where no other was found, or where most clusters react. A cluster is heaped if an atom sits on top of others, or stands over 1.2 Å above one and clearly further from the slab, so an upright one counts. Any other is called flat, and can be tilted, puckered or even three-dimensional. Either may be a saddle. This method missed our own marks against measurements. In r²SCAN+rVV10, dimers' binding on metals had a median error of 47% (0.09 eV; always guessing the measured median gives 34%), too strong in 6 of 14, with the right sign in 10 of 11 changes over 0.1 eV. Lone atoms' binding, nearly all on metals, had a median error of 26% (0.53 eV; always guessing the measured median gives 15%), too strong in 21 of 26, with the right sign in 48 of 62 changes over 0.1 eV. Whether the flat cluster of six is the lower gave the observed wetting in 50 of 59 pairs, and wrongly said 'wets' in 9 and 'does not wet' in 0, while guessing that metals alone are wetted gets 50. No nitride, silica or passivated face was among these. The search can miss a form's lowest cluster, and the slab, its mesh or a sheet's cell can be too small. A search of twice the effort from another seed, on 25 random pairs whose surface mostly stays intact, ended over 0.1 eV lower for 8 of 129 structures and as much higher for 1 (by at most 1.2 eV, or 11% of that one's binding against free atoms). It found 6 forms that the first hadn't, and missed 3. With a denser mesh (and a metal one layer thicker) or a wider sheet, the binding per atom of 12 clusters of four against free atoms moved by at most 0.09 eV (2%). Heaped less flat moved by at most 0.11 eV (10% of its mean size), but for one case whose new search missed the lowest heap, by 2.0 eV."], "members": [{"member": "2 atoms", "note": "Its flat form's atoms differ in height by 1.4 Å, so that form isn't a level layer. Its own record lists doubts.", "r²SCAN+rVV10": 1.35, "PBEsol": 2.1, "rev-vdW-DF2": 1.97, "HSE06+D3(BJ)": 1.1}, {"member": "3 atoms", "note": "Its flat form's atoms differ in height by 1.4 Å, so that form isn't a level layer. Its own record lists doubts.", "r²SCAN+rVV10": 1.24, "PBEsol": 1.82, "rev-vdW-DF2": 1.55}, {"member": "4 atoms", "note": "Its flat form's atoms differ in height by 1.4 Å, so that form isn't a level layer. Its own record lists doubts.", "r²SCAN+rVV10": 1.65, "PBEsol": 2.36, "rev-vdW-DF2": 2.07}, {"member": "5 atoms", "note": "Its flat form's atoms differ in height by 1.5 Å, so that form isn't a level layer. Its own record lists doubts.", "r²SCAN+rVV10": 2.28, "PBEsol": 2.16, "rev-vdW-DF2": 1.93}, {"member": "6 atoms", "note": "Its flat form's atoms differ in height by 1.2 Å, so that form isn't a level layer. Its own record lists doubts.", "r²SCAN+rVV10": 1.84, "PBEsol": 2.47, "rev-vdW-DF2": 2.24}], "agreement": {"margin": 0.05, "all methods": {"on_each_member's_sign": {"agree": 5, "disagree": 0}, "on_each_pair's_order": {"agree": 7, "disagree": 2, "too_close_to_tell": 1}}, "PBEsol against r²SCAN+rVV10": {"on_each_member's_sign": {"agree": 5, "disagree": 0}, "on_each_pair's_order": {"agree": 8, "disagree": 2}, "mean_difference": 0.51, "mean_absolute_difference_as_percent_of_the_mean_size": 33.4, "mean_absolute_difference_in_changes_between_members_as_percent_of_their_mean_size": 72.8}, "rev-vdW-DF2 against r²SCAN+rVV10": {"on_each_member's_sign": {"agree": 5, "disagree": 0}, "on_each_pair's_order": {"agree": 7, "disagree": 2, "too_close_to_tell": 1}, "mean_difference": 0.28, "mean_absolute_difference_as_percent_of_the_mean_size": 25.1, "mean_absolute_difference_in_changes_between_members_as_percent_of_their_mean_size": 79.8}}}, {"quantity": "energy per atom over the bulk metal, in eV", "methods_and_checks": ["Slab DFT in our DFT code, on the lowest flat and heaped clusters that a search with learned potentials and DFT found. Each semilocal method relaxed those, and any hybrid's or VASP's values are single points. A positive binding is a gain. One that breaks or much stretches a bond of the slab counts as reacted, and is used only where no other was found, or where most clusters react. A cluster is heaped if an atom sits on top of others, or stands over 1.2 Å above one and clearly further from the slab, so an upright one counts. Any other is called flat, and can be tilted, puckered or even three-dimensional. Either may be a saddle. This method missed our own marks against measurements. In r²SCAN+rVV10, dimers' binding on metals had a median error of 47% (0.09 eV; always guessing the measured median gives 34%), too strong in 6 of 14, with the right sign in 10 of 11 changes over 0.1 eV. Lone atoms' binding, nearly all on metals, had a median error of 26% (0.53 eV; always guessing the measured median gives 15%), too strong in 21 of 26, with the right sign in 48 of 62 changes over 0.1 eV. Whether the flat cluster of six is the lower gave the observed wetting in 50 of 59 pairs, and wrongly said 'wets' in 9 and 'does not wet' in 0, while guessing that metals alone are wetted gets 50. No nitride, silica or passivated face was among these. The search can miss a form's lowest cluster, and the slab, its mesh or a sheet's cell can be too small. A search of twice the effort from another seed, on 25 random pairs whose surface mostly stays intact, ended over 0.1 eV lower for 8 of 129 structures and as much higher for 1 (by at most 1.2 eV, or 11% of that one's binding against free atoms). It found 6 forms that the first hadn't, and missed 3. With a denser mesh (and a metal one layer thicker) or a wider sheet, the binding per atom of 12 clusters of four against free atoms moved by at most 0.09 eV (2%). Heaped less flat moved by at most 0.11 eV (10% of its mean size), but for one case whose new search missed the lowest heap, by 2.0 eV."], "members": [{"member": "2 atoms", "note": "Its flat form's atoms differ in height by 1.4 Å, so that form isn't a level layer. Its own record lists doubts.", "r²SCAN+rVV10": 2.14, "PBEsol": 2.43, "rev-vdW-DF2": 2.12}, {"member": "3 atoms", "note": "Its flat form's atoms differ in height by 1.4 Å, so that form isn't a level layer. Its own record lists doubts.", "r²SCAN+rVV10": 1.95, "PBEsol": 2.17, "rev-vdW-DF2": 1.94}, {"member": "4 atoms", "note": "Its flat form's atoms differ in height by 1.4 Å, so that form isn't a level layer. Its own record lists doubts.", "r²SCAN+rVV10": 1.75, "PBEsol": 1.91, "rev-vdW-DF2": 1.71}, {"member": "5 atoms", "note": "Its flat form's atoms differ in height by 1.5 Å, so that form isn't a level layer. Its own record lists doubts.", "r²SCAN+rVV10": 1.51, "PBEsol": 1.79, "rev-vdW-DF2": 1.6}, {"member": "6 atoms", "note": "Its flat form's atoms differ in height by 1.2 Å, so that form isn't a level layer. Its own record lists doubts.", "r²SCAN+rVV10": 1.42, "PBEsol": 1.66, "rev-vdW-DF2": 1.48}], "agreement": {"margin": 0.04, "all methods": {"on_each_member's_sign": {"agree": 5, "disagree": 0}, "on_each_pair's_order": {"agree": 10, "disagree": 0}}, "PBEsol against r²SCAN+rVV10": {"on_each_member's_sign": {"agree": 5, "disagree": 0}, "on_each_pair's_order": {"agree": 10, "disagree": 0}, "mean_difference": 0.238, "mean_absolute_difference_as_percent_of_the_mean_size": 13.6, "mean_absolute_difference_in_changes_between_members_as_percent_of_their_mean_size": 17.0}, "rev-vdW-DF2 against r²SCAN+rVV10": {"on_each_member's_sign": {"agree": 5, "disagree": 0}, "on_each_pair's_order": {"agree": 10, "disagree": 0}, "mean_difference": 0.016, "mean_absolute_difference_as_percent_of_the_mean_size": 2.5, "mean_absolute_difference_in_changes_between_members_as_percent_of_their_mean_size": 18.1}}}, {"quantity": "heaped less flat, for the whole cluster (positive if flat is lower), in eV", "methods_and_checks": ["Slab DFT in our DFT code, on the lowest flat and heaped clusters that a search with learned potentials and DFT found. Each semilocal method relaxed those, and any hybrid's or VASP's values are single points. A positive binding is a gain. One that breaks or much stretches a bond of the slab counts as reacted, and is used only where no other was found, or where most clusters react. A cluster is heaped if an atom sits on top of others, or stands over 1.2 Å above one and clearly further from the slab, so an upright one counts. Any other is called flat, and can be tilted, puckered or even three-dimensional. Either may be a saddle. This method missed our own marks against measurements. In r²SCAN+rVV10, dimers' binding on metals had a median error of 47% (0.09 eV; always guessing the measured median gives 34%), too strong in 6 of 14, with the right sign in 10 of 11 changes over 0.1 eV. Lone atoms' binding, nearly all on metals, had a median error of 26% (0.53 eV; always guessing the measured median gives 15%), too strong in 21 of 26, with the right sign in 48 of 62 changes over 0.1 eV. Whether the flat cluster of six is the lower gave the observed wetting in 50 of 59 pairs, and wrongly said 'wets' in 9 and 'does not wet' in 0, while guessing that metals alone are wetted gets 50. No nitride, silica or passivated face was among these. The search can miss a form's lowest cluster, and the slab, its mesh or a sheet's cell can be too small. A search of twice the effort from another seed, on 25 random pairs whose surface mostly stays intact, ended over 0.1 eV lower for 8 of 129 structures and as much higher for 1 (by at most 1.2 eV, or 11% of that one's binding against free atoms). It found 6 forms that the first hadn't, and missed 3. With a denser mesh (and a metal one layer thicker) or a wider sheet, the binding per atom of 12 clusters of four against free atoms moved by at most 0.09 eV (2%). Heaped less flat moved by at most 0.11 eV (10% of its mean size), but for one case whose new search missed the lowest heap, by 2.0 eV."], "members": [{"member": "3 atoms", "note": "Its flat form's atoms differ in height by 1.4 Å, so that form isn't a level layer. Its own record lists doubts.", "r²SCAN+rVV10": 0.8, "PBEsol": 0.65, "rev-vdW-DF2": 0.52}, {"member": "4 atoms", "note": "Its flat form's atoms differ in height by 1.4 Å, so that form isn't a level layer. Its own record lists doubts.", "r²SCAN+rVV10": 0.44, "PBEsol": 0.35, "rev-vdW-DF2": 0.27, "HSE06+D3(BJ)": 0.9}, {"member": "5 atoms", "note": "Its flat form's atoms differ in height by 1.5 Å, so that form isn't a level layer. Its own record lists doubts.", "r²SCAN+rVV10": 0.94, "PBEsol": 0.48, "rev-vdW-DF2": 0.46}, {"member": "6 atoms", "note": "Its flat form's atoms differ in height by 1.2 Å, so that form isn't a level layer. Its own record lists doubts.", "r²SCAN+rVV10": 0.71, "PBEsol": 0.52, "rev-vdW-DF2": 0.48, "HSE06+D3(BJ)": 0.85}], "agreement": {"margin": 0.05, "all methods": {"on_each_member's_sign": {"agree": 4, "disagree": 0}, "on_each_pair's_order": {"agree": 2, "disagree": 1, "too_close_to_tell": 3}}, "PBEsol against r²SCAN+rVV10": {"on_each_member's_sign": {"agree": 4, "disagree": 0}, "on_each_pair's_order": {"agree": 4, "disagree": 1, "too_close_to_tell": 1}, "mean_difference": -0.222, "mean_absolute_difference_as_percent_of_the_mean_size": 30.8, "mean_absolute_difference_in_changes_between_members_as_percent_of_their_mean_size": 72.3}, "rev-vdW-DF2 against r²SCAN+rVV10": {"on_each_member's_sign": {"agree": 4, "disagree": 0}, "on_each_pair's_order": {"agree": 3, "disagree": 1, "too_close_to_tell": 2}, "mean_difference": -0.29, "mean_absolute_difference_as_percent_of_the_mean_size": 40.1, "mean_absolute_difference_in_changes_between_members_as_percent_of_their_mean_size": 61.6}, "HSE06+D3(BJ) against r²SCAN+rVV10": {"on_each_member's_sign": {"agree": 2, "disagree": 0}, "on_each_pair's_order": {"agree": 0, "disagree": 0, "too_close_to_tell": 1}, "mean_difference": 0.3, "mean_absolute_difference_as_percent_of_the_mean_size": 52.2, "mean_absolute_difference_in_changes_between_members_as_percent_of_their_mean_size": 118.5}}}]}